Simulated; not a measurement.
{"formula": "Fr8Sb2Te", "space_group": "Immm", "property": "Bader charges", "method": {"name": "r²SCAN+rVV10, with Bader's analysis of the density", "program": "our DFT code", "known_error": "In our tests on over 100 crystals, our DFT code's and VASP's mean charges of an element differed by 0.01 e in the median, and by about 0.3 e at most, in perchlorates, where our DFT code's match a calculation with all the electrons."}, "notes": ["A Bader charge is not an oxidation state: in a salt it's usually smaller, and in an alloy it also counts how the atoms share the space.", "Our own script averages the atoms' charges, and gives any maximum of the density on a bond between two like atoms of a non-metal or metalloid to those atoms.", "The values leave out spin–orbit coupling.", "The remaining notes are on the crystal's structure and ground state.", "Nearly all the compounds of Fr from which the hull is built are copies of like elements' compounds, so a missing competing phase is likelier than usual.", "Without spin–orbit coupling, a narrow gap in r²SCAN+rVV10 of a compound of Sb, Te, Hg or Tl can be too wide as well as too narrow."], "values": {"mean_charges_e": {"Fr": 0.64, "Sb": -1.83, "Te": -1.46}, "mean_basin_volumes_Å3": {"Fr": 46.4, "Sb": 67.1, "Te": 63.9}}, "structure": {"cell": {"a": 6.417, "b": 9.394, "c": 19.251}, "sites": [["Fr", "4g", 0, 0.2763, 0], ["Fr", "4i", 0, 0, 0.1745], ["Fr", "8l", 0, 0.2314, 0.3483], ["Sb", "4j", 0.5, 0, 0.3174], ["Te", "2b", 0, 0.5, 0.5]], "relaxed_in": "r²SCAN+rVV10", "starting_structure": "a guess, made by putting other elements into another crystal's structure, with its cell estimated from like compounds, by learned potentials and a fit to DFT's volumes"}, "ground_state": {"method": "r²SCAN+rVV10", "program": "our DFT code", "energy_above_hull_meV_per_atom": 0, "magnetic_order": "none"}, "run_times": {"this_property": ["Our DFT code, r²SCAN+rVV10 single point with Bader charges (11 atoms, 64 k-points): 41 s on 4 vCPUs (AMD EPYC)."]}}